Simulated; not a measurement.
{"material": "amorphous Si₈₈Mg₁₂ oxynitride with 32% N", "family": "silicate, aluminate and oxynitride glasses", "design": {"Al": 0, "Mg": 12, "Sr": 0, "La": 0, "Y": 0, "Sc": 0, "Ta": 0, "Ti": 0, "nitrogen": 32}, "nominal_atomic_percent": {"Si": 33.58, "Mg": 4.58, "O": 42.05, "N": 19.79}, "method": "One small cell of this glass, which a learned potential quenched from the melt. r²SCAN in the DFT code relaxed the atoms without spin, in a cell whose volume the potential had set, and HSE06 was run on the result. A gap lies between a cell's highest filled and lowest empty levels at Γ, so tail and defect states count. The formation energy is from the elements' crystals and O₂ and N₂ molecules, with no correction. The quench is many orders of magnitude faster than any real melt's, and the glass has no hydrogen or pores, so a deposited film may be denser or lighter. This composition may crystallise, unmix or lose nitrogen when it is really melted.", "check_against_measurements": "None of these values has been checked against measurements.", "atoms_in_the_cell": {"Mg": 4, "N": 16, "O": 34, "Si": 27}, "shows_crystalline_order": false, "formation_energy_ev_per_atom": -2.21, "r2scan_gap_ev": 3.537, "hse06_gap_ev": 4.47, "relaxation": {"converged": true, "steps": 5, "energy_change_ev": -0.101, "largest_force_left_ev_per_angstrom": 0.035}, "structure_from_the_learned_potential": {"cubic_cell_side_angstrom": 10.12, "positions_angstrom": {"Mg": [[7.052, 8.0, 5.677], [0.84, 2.924, 0.559], [0.846, 3.661, 3.575], [7.639, 10.016, 0.119]], "N": [[2.117, 5.208, 9.401], [10.053, 1.146, 0.997], [4.127, 2.545, 10.069], [8.107, 1.232, 6.159], [7.205, 5.6, 8.921], [4.514, 7.201, 9.43], [5.058, 3.049, 2.661], [4.739, 4.692, 8.519], [8.511, 9.202, 1.764], [1.657, 2.498, 4.988], [9.807, 6.102, 8.015], [7.353, 9.522, 4.306], [5.652, 7.011, 6.891], [6.803, 3.306, 0.437], [3.094, 2.799, 7.537], [9.813, 0.751, 3.85]], "O": [[0.564, 0.473, 6.461], [2.579, 7.25, 1.122], [6.003, 8.413, 2.244], [8.223, 6.348, 6.248], [1.638, 1.541, 9.269], [6.253, 2.398, 8.045], [1.137, 9.083, 9.737], [0.714, 7.018, 5.657], [4.08, 5.056, 1.146], [7.733, 5.57, 1.585], [6.529, 4.938, 3.864], [0.203, 6.835, 0.504], [6.329, 2.957, 5.399], [2.216, 9.932, 4.617], [6.24, 9.268, 9.181], [0.963, 8.976, 2.224], [7.879, 7.091, 3.647], [4.657, 9.005, 5.439], [9.509, 4.42, 10.04], [2.205, 3.353, 1.931], [8.948, 8.674, 6.794], [2.31, 5.102, 6.75], [2.88, 7.694, 7.097], [6.151, 0.831, 1.347], [9.26, 0.397, 8.654], [4.028, 3.922, 5.021], [3.435, 6.722, 5.003], [4.084, 1.378, 5.55], [7.531, 2.013, 3.171], [8.231, 3.811, 7.118], [3.816, 0.111, 8.538], [4.352, 0.191, 3.191], [9.312, 4.702, 3.507], [4.105, 9.435, 0.762]], "Si": [[3.061, 4.447, 8.062], [3.145, 2.709, 5.768], [6.463, 2.348, 1.943], [3.25, 1.626, 8.818], [4.278, 7.611, 6.16], [7.95, 5.492, 3.216], [7.788, 4.73, 0.23], [5.465, 3.747, 4.242], [9.852, 10.112, 2.245], [5.566, 6.234, 8.405], [7.191, 2.598, 6.698], [1.206, 8.066, 0.916], [8.267, 5.351, 7.596], [2.217, 6.571, 6.081], [3.391, 6.197, 0.198], [4.68, 9.015, 9.39], [0.471, 0.445, 9.698], [8.111, 0.881, 4.342], [9.608, 7.166, 6.694], [9.202, 0.201, 6.997], [5.53, 3.262, 9.262], [7.511, 8.557, 2.936], [0.422, 5.694, 9.491], [5.141, 9.741, 1.933], [3.816, 0.058, 4.691], [1.044, 0.922, 4.946], [3.794, 3.465, 1.494]]}}, "structure_relaxed_by_dft": {"cubic_cell_side_angstrom": 10.12, "positions_angstrom": {"Mg": [[7.065, 7.969, 5.655], [0.834, 2.915, 0.578], [0.818, 3.689, 3.603], [7.634, 9.963, 0.122]], "N": [[2.125, 5.205, 9.42], [10.06, 1.139, 1.002], [4.12, 2.562, 10.053], [8.126, 1.238, 6.149], [7.198, 5.598, 8.912], [4.513, 7.211, 9.415], [5.044, 3.021, 2.66], [4.735, 4.708, 8.509], [8.505, 9.204, 1.784], [1.661, 2.501, 4.963], [9.813, 6.084, 8.037], [7.345, 9.511, 4.326], [5.653, 7.01, 6.873], [6.794, 3.313, 0.429], [3.097, 2.795, 7.522], [9.806, 0.747, 3.843]], "O": [[0.586, 0.468, 6.446], [2.601, 7.247, 1.129], [5.999, 8.414, 2.234], [8.246, 6.362, 6.267], [1.647, 1.551, 9.274], [6.251, 2.417, 8.03], [1.141, 9.074, 9.747], [0.729, 7.052, 5.698], [4.096, 5.057, 1.162], [7.715, 5.58, 1.578], [6.506, 4.928, 3.862], [0.219, 6.837, 0.513], [6.319, 2.939, 5.384], [2.21, 9.93, 4.607], [6.239, 9.269, 9.157], [0.969, 8.971, 2.228], [7.841, 7.082, 3.658], [4.653, 8.996, 5.418], [9.501, 4.427, 10.049], [2.195, 3.357, 1.928], [8.965, 8.682, 6.827], [2.306, 5.127, 6.78], [2.912, 7.697, 7.12], [6.158, 0.813, 1.34], [9.293, 0.414, 8.649], [4.028, 3.92, 5.012], [3.414, 6.723, 5.01], [4.081, 1.374, 5.542], [7.521, 2.013, 3.167], [8.223, 3.822, 7.07], [3.822, 0.113, 8.526], [4.352, 0.207, 3.184], [9.278, 4.7, 3.515], [4.103, 9.456, 0.748]], "Si": [[3.049, 4.438, 8.079], [3.147, 2.703, 5.747], [6.449, 2.323, 1.939], [3.256, 1.622, 8.808], [4.282, 7.614, 6.154], [7.918, 5.493, 3.212], [7.773, 4.737, 0.228], [5.458, 3.729, 4.233], [9.854, 10.102, 2.25], [5.558, 6.245, 8.391], [7.188, 2.587, 6.683], [1.228, 8.062, 0.935], [8.28, 5.342, 7.596], [2.226, 6.597, 6.114], [3.412, 6.194, 0.206], [4.686, 9.023, 9.393], [0.496, 0.443, 9.71], [8.106, 0.87, 4.338], [9.621, 7.177, 6.731], [9.23, 0.216, 7.0], [5.529, 3.28, 9.246], [7.495, 8.556, 2.941], [0.437, 5.69, 9.515], [5.132, 9.737, 1.934], [3.806, 0.049, 4.683], [1.043, 0.927, 4.921], [3.779, 3.467, 1.492]]}}, "run_times": ["a learned potential's quench at 7 K/ps in LAMMPS, 4 melts to a run, 4 runs (396 to 403 atoms): 4,049 to 4,308 s each on 4 vCPUs (AMD EPYC).", "a learned potential's quench of 6 small cells in LAMMPS (81 atoms): 258 s on 4 vCPUs (AMD EPYC).", "r²SCAN relaxation, 6 runs (79 to 81 atoms): 18 to 36 s each on 16 vCPUs (AMD EPYC, Intel Xeon).", "r²SCAN single point, 6 runs (79 to 81 atoms): 5 to 14 s each on 16 vCPUs (AMD EPYC, Intel Xeon).", "HSE06 single point, 6 runs (79 to 81 atoms): 13 to 30 s each on 16 vCPUs (AMD EPYC, Intel Xeon)."]}